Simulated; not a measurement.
{"material": "Pmc2₁ AlInN₂(010) [wurtzite (10-10)] on C2/c Ta₂O₅(100)", "family": "junctions of semiconductors and insulators", "design": {"substrate": "Ta2O5", "film": "AlInN2", "fit": 1}, "method": "One abrupt interface between two stoichiometric slabs in vacuum, at 0 K, with the film strained to the substrate. Indices are on the axes of each space group's standard setting. Each crystal was relaxed beforehand in r²SCAN+rVV10 in VASP. The learned potential PET-MAD ranked its faces and endings, and with D3 chose the arrangement, and but for magnetic metals and some other magnets set the film's thinning and inner displacements and each slab's far face, which DFT holds as they are. r²SCAN+rVV10 in our DFT code (PAW, 480 eV, dipole correction) relaxed up to 6 Å on each side of the interface, and the same atoms of each slab alone, for up to three pairs of endings. The values are those of the pair with the highest work of separation less the cost of its two cuts, which is the potential's less what the bare slabs gain in DFT. Band edges are those of the unstrained bulk crystals in HSE06, plus any spin–orbit shift from r²SCAN in VASP, lined up by the atoms' potentials in each slab's middle, and followed to the interface along any field there.", "check_against_measurements": {"summary": "The valence offsets were compared with published measurements on 103 pairs, whatever face was measured, and the conduction offsets on 40, many of them derived from measured gaps. They were 0.91 and 0.93 eV off (root mean square). Half of the valence offsets were within 0.38 eV, but 19 missed by over 1 eV, and the worst by 3.9 eV. Sorted afterwards, those with a face that is said to be made neutral by a partly filled plane, or with a warning of a field, did no better than predicting no change, and those with a gap of over 6 eV were about 1.2 eV off. The work and the dipole are unchecked. About a fifth of the library was added after this comparison: most of its magnets, ordered alloys and semimetals, every crystal of over 24 atoms, and those with Pr, Nd or a noble gas.", "properties": {"valence offset": {"bar": "missed, with a mean error in a change of 0.92 eV, against a bar of 0.35 and 1.76 for predicting no change", "least_change_taken_as_resolved": "0.95 eV"}, "conduction offset": {"bar": "missed, with a mean error in a change of 0.70 eV, against a bar of 0.35 and 1.42 for predicting no change", "least_change_taken_as_resolved": "0.95 eV"}}}, "known_limit": "Our DFT code often warns that a k-mesh, which is shifted off Γ, lacks the crystal's symmetry. For 107 bulk crystals with that warning, the HSE06 gaps were within 0.1 eV of VASP's. Its effect on the slabs is untested.", "warnings": ["Under this face, AlInN₂'s ordered cell has planes with unlike shares of In and Al, where a random alloy's are alike. So its bare levels and the values belong to this ordering and ending, and needn't be the alloy's.", "This is the B form of Ta₂O₅, which is made under pressure, and not the form of usual films.", "AlInN₂ is a small ordered cell, which stands for a crystal whose mixed atoms are usually disordered. Its gap and band edges may differ from a random one's by a few tenths of an eV.", "Nothing tests how far the two crystals would react in time, or whether this interface could be grown. Other faces, endings or oxygen contents can give very different values."], "substrate": {"formula": "Ta2O5", "space_group": "C2/c", "lattice_lengths_A": [12.798, 4.838, 5.511], "face": "(100)", "cells_in_the_ending": 1, "outer_planes_before_relaxing": "O₂, Ta₂ at 0.8 Å, O₂ at 1.2 Å, O₂ at 2.5 Å", "on_the_relaxed_bare_face": "each element's outermost atom lies at a depth of 0.0 Å for O and 0.8 Å for Ta", "hse06_gap_eV": 4.69, "r2scan_rvv10_gap_without_spin_orbit_coupling_eV": 3.68, "spin_orbit_coupling_included": true, "bare_ionisation_energy_eV": 8.86, "bare_electron_affinity_eV": 4.18}, "film": {"formula": "AlInN2", "space_group": "Pmc2_1", "lattice_lengths_A": [3.288, 5.762, 5.368], "face": "(010)", "cells_in_the_ending": 1, "outer_planes_before_relaxing": "InN, AlN at 1.0 Å, AlN at 2.7 Å", "on_the_relaxed_bare_face": "each element's outermost atom lies at a depth of 0.0 Å for N, 0.2 Å for In and 0.8 Å for Al", "note": "The lattice lengths are the unstrained crystal's, and the bare levels the strained film's.", "hse06_gap_eV": 2.51, "r2scan_rvv10_gap_without_spin_orbit_coupling_eV": 1.75, "spin_orbit_coupling_included": true, "bare_ionisation_energy_eV": 6.17, "bare_electron_affinity_eV": 3.65}, "fit": "3 cells of AlInN₂(010) on 2 of Ta₂O₅(100), with [001] along [001], in 53.3 Å² and 180 atoms; the film is strained by +2.7% and −1.9% in the plane and −0.1% along its normal", "values": {"valence_offset_eV": 1.54, "conduction_offset_eV": -0.63, "work_of_separation_J_per_m2": 1.35, "shortest_distance_across_A": 2.11, "interface_dipole_eV": -1.16, "alignment": "straddling (type I), with the lower conduction edge in AlInN₂ and the higher valence edge in AlInN₂"}, "standard_errors": {}, "definitions": {"valence_offset_eV": "The film's valence edge less the substrate's.", "conduction_offset_eV": "The film's conduction edge less the substrate's.", "work_of_separation_J_per_m2": "The energy to part the interface into two relaxed slabs, with the film still strained.", "shortest_distance_across_A": "The shortest distance between an atom of the substrate and one of the film.", "interface_dipole_eV": "How far joining raises the film's levels against the substrate's, from where a common vacuum level puts them."}, "search": ["the learned potential PET-MAD, with D3's dispersion, relaxed 32 placings, and has a work of separation of 1.19 J/m² for this one", "Ta₂O₅ ends, before relaxing and in one cell of its face, in O₂, Ta₂ at 0.8 Å, O₂ at 1.2 Å, O₂ at 2.5 Å", "AlInN₂ ends, before relaxing and in one cell of its face, in InN, AlN at 1.0 Å, AlN at 2.7 Å", "AlInN₂'s indices are on its ordered cell's axes, and its (010) is the (10-10) face of its parent wurtzite"], "other_endings": [], "bonding": "shortest distance across 2.11 Å (N–Ta, the film's atom first); contacts within 1.17 times their covalent radii and 0.7 Å of both atoms' shortest: N–Ta 3.8 per nm² at 2.11–2.15 Å, In–O 7.5 per nm² at 2.26–2.36 Å", "structure": {"cell_A": [[0.0, 5.511, 0.0], [-9.676, 0.0, 0.0], [0.0, 0.0, 53.76]], "symbols": "O O Ta Ta O O O O O O Ta Ta O O O O Ta Ta O O O O O O Ta Ta O O O O Ta Ta O O O O O O Ta Ta O O O O Ta Ta O O O O O O Ta Ta O O O O Ta Ta O O O O O O Ta Ta O O O O Ta Ta O O O O O O Ta Ta O O In N Al N N Al N In In N Al N N Al N In In N Al N N Al N In In N Al N N Al N In In N Al N N Al N In In N Al N N Al N In In N Al N N Al N In In N Al N N Al N In In N Al N N Al N In In N Al N N Al N In In N Al N N Al N In In N Al N N Al N In", "substrate_atoms": 84, "positions_from_the_learned_potential_A": [[-4.7, 5.14, 6.81], [-0.15, 2.39, 6.81], [-3.76, 3.65, 7.62], [-1.08, 0.89, 7.61], [-2.57, 2.12, 7.62], [-2.28, 4.88, 7.62], [-0.5, 0.99, 9.41], [-4.35, 3.74, 9.41], [-2.14, 2.86, 10.75], [-2.7, 0.11, 10.75], [-1.19, 1.34, 11.14], [-3.64, 4.09, 11.14], [-0.35, 5.05, 11.96], [-4.49, 2.29, 11.96], [-2.07, 1.22, 13.06], [-2.77, 3.98, 13.06], [-1.23, 4.94, 13.88], [-3.61, 2.19, 13.88], [-0.27, 3.41, 14.26], [-4.56, 0.66, 14.26], [-2.88, 2.55, 15.61], [-1.96, 5.3, 15.61], [-4.56, 4.44, 16.95], [-0.27, 1.68, 16.95], [-3.61, 2.91, 17.34], [-1.23, 0.15, 17.34], [-2.77, 1.12, 18.16], [-2.07, 3.88, 18.16], [-4.5, 2.81, 19.27], [-0.37, 0.03, 19.29], [-3.63, 0.98, 19.95], [-1.19, 3.76, 20.2], [-2.75, 4.97, 20.48], [-2.17, 2.22, 20.55], [-0.67, 4.2, 21.95], [-4.57, 1.33, 21.58], [-2.24, 0.67, 23.79], [-2.85, 3.32, 23.18], [-1.33, 4.23, 23.87], [-3.77, 1.64, 23.21], [-0.33, 2.68, 24.23], [-4.57, 0.03, 24.04], [-9.54, 5.14, 6.81], [-4.99, 2.39, 6.81], [-8.6, 3.65, 7.62], [-5.92, 0.89, 7.61], [-7.41, 2.12, 7.62], [-7.12, 4.88, 7.62], [-5.33, 0.99, 9.41], [-9.18, 3.74, 9.41], [-6.98, 2.86, 10.75], [-7.54, 0.11, 10.75], [-6.03, 1.34, 11.14], [-8.48, 4.09, 11.14], [-5.19, 5.05, 11.96], [-9.33, 2.29, 11.96], [-6.91, 1.22, 13.06], [-7.6, 3.98, 13.06], [-6.07, 4.94, 13.88], [-8.44, 2.19, 13.88], [-5.11, 3.41, 14.26], [-9.4, 0.66, 14.26], [-7.72, 2.55, 15.61], [-6.8, 5.3, 15.61], [-9.4, 4.44, 16.95], [-5.11, 1.68, 16.95], [-8.44, 2.91, 17.34], [-6.07, 0.15, 17.34], [-7.6, 1.12, 18.16], [-6.91, 3.88, 18.16], [-9.36, 2.8, 19.3], [-5.21, 0.01, 19.26], [-8.45, 0.99, 19.98], [-6.0, 3.76, 20.21], [-7.54, 4.99, 20.49], [-7.01, 2.24, 20.48], [-5.49, 4.03, 22.01], [-9.21, 1.38, 21.73], [-7.14, 0.35, 23.95], [-7.52, 3.07, 23.61], [-6.0, 4.23, 23.95], [-8.63, 1.54, 23.46], [-5.05, 2.44, 24.33], [-9.62, 0.12, 24.35], [-8.7, 3.35, 46.76], [-8.69, 1.32, 46.95], [-0.63, 0.8, 46.16], [-0.63, 4.41, 45.92], [-0.63, 1.68, 44.41], [-0.63, 3.57, 44.18], [-8.69, 4.14, 43.35], [-8.69, 0.84, 43.3], [-8.69, 3.58, 41.27], [-8.69, 1.38, 41.2], [-0.63, 0.83, 40.33], [-0.63, 4.44, 40.17], [-0.63, 1.69, 38.64], [-0.63, 3.59, 38.48], [-8.69, 4.13, 37.6], [-8.69, 0.82, 37.54], [-8.69, 3.58, 35.51], [-8.69, 1.38, 35.44], [-0.63, 0.83, 34.57], [-0.63, 4.44, 34.41], [-0.63, 1.69, 32.88], [-0.63, 3.59, 32.72], [-8.69, 4.13, 31.84], [-8.69, 0.82, 31.78], [-8.71, 3.58, 29.75], [-8.69, 1.37, 29.69], [-0.68, 0.81, 28.89], [-0.69, 4.43, 28.7], [-0.68, 1.65, 27.2], [-0.63, 3.53, 27.0], [-8.68, 4.05, 26.41], [-8.71, 0.57, 26.4], [-2.24, 3.35, 46.76], [-2.24, 1.32, 46.95], [-3.86, 0.8, 46.16], [-3.86, 4.41, 45.92], [-3.86, 1.68, 44.41], [-3.86, 3.57, 44.18], [-2.24, 4.14, 43.35], [-2.24, 0.84, 43.3], [-2.24, 3.58, 41.27], [-2.24, 1.38, 41.2], [-3.86, 0.83, 40.33], [-3.86, 4.44, 40.17], [-3.86, 1.69, 38.64], [-3.86, 3.59, 38.48], [-2.24, 4.13, 37.6], [-2.24, 0.82, 37.54], [-2.24, 3.58, 35.51], [-2.24, 1.38, 35.44], [-3.86, 0.83, 34.57], [-3.86, 4.44, 34.41], [-3.86, 1.69, 32.88], [-3.86, 3.59, 32.72], [-2.24, 4.13, 31.84], [-2.24, 0.82, 31.78], [-2.29, 3.58, 29.76], [-2.28, 1.39, 29.71], [-3.85, 0.85, 28.77], [-3.84, 4.46, 28.53], [-3.84, 1.73, 27.05], [-3.86, 3.64, 26.79], [-2.15, 4.14, 25.9], [-2.2, 0.8, 26.05], [-5.47, 3.35, 46.76], [-5.47, 1.32, 46.95], [-7.08, 0.8, 46.16], [-7.08, 4.41, 45.92], [-7.08, 1.68, 44.41], [-7.08, 3.57, 44.18], [-5.47, 4.14, 43.35], [-5.47, 0.84, 43.3], [-5.47, 3.58, 41.27], [-5.47, 1.38, 41.2], [-7.08, 0.83, 40.33], [-7.08, 4.44, 40.17], [-7.08, 1.69, 38.64], [-7.08, 3.59, 38.48], [-5.47, 4.13, 37.6], [-5.47, 0.82, 37.54], [-5.47, 3.58, 35.51], [-5.47, 1.38, 35.44], [-7.08, 0.83, 34.57], [-7.08, 4.44, 34.41], [-7.08, 1.69, 32.88], [-7.08, 3.59, 32.72], [-5.47, 4.13, 31.84], [-5.47, 0.82, 31.78], [-5.41, 3.59, 29.76], [-5.43, 1.4, 29.69], [-7.04, 0.82, 28.87], [-7.03, 4.44, 28.75], [-7.06, 1.67, 27.17], [-7.08, 3.57, 27.05], [-5.6, 4.23, 26.04], [-5.49, 0.92, 25.98]], "relaxed_positions_A": [[-4.7, 5.14, 6.81], [-0.15, 2.39, 6.81], [-3.76, 3.65, 7.62], [-1.08, 0.89, 7.61], [-2.57, 2.12, 7.62], [-2.28, 4.88, 7.62], [-0.5, 0.99, 9.41], [-4.35, 3.74, 9.41], [-2.14, 2.86, 10.75], [-2.7, 0.11, 10.75], [-1.19, 1.34, 11.14], [-3.64, 4.09, 11.14], [-0.35, 5.05, 11.96], [-4.49, 2.29, 11.96], [-2.07, 1.22, 13.06], [-2.77, 3.98, 13.06], [-1.23, 4.94, 13.88], [-3.61, 2.19, 13.88], [-0.27, 3.41, 14.26], [-4.56, 0.66, 14.26], [-2.88, 2.55, 15.61], [-1.96, 5.3, 15.61], [-4.56, 4.44, 16.95], [-0.27, 1.68, 16.95], [-3.61, 2.91, 17.34], [-1.23, 0.15, 17.34], [-2.77, 1.12, 18.16], [-2.07, 3.88, 18.16], [-4.5, 2.82, 19.27], [-0.37, 0.04, 19.28], [-3.63, 1.0, 19.96], [-1.18, 3.78, 20.21], [-2.74, 4.98, 20.47], [-2.18, 2.23, 20.55], [-0.67, 4.2, 21.95], [-4.58, 1.35, 21.58], [-2.26, 0.68, 23.8], [-2.84, 3.33, 23.21], [-1.33, 4.24, 23.92], [-3.77, 1.65, 23.21], [-0.33, 2.68, 24.24], [-4.59, 0.03, 24.01], [-9.54, 5.14, 6.81], [-4.99, 2.39, 6.81], [-8.6, 3.65, 7.62], [-5.92, 0.89, 7.61], [-7.41, 2.12, 7.62], [-7.12, 4.88, 7.62], [-5.33, 0.99, 9.41], [-9.18, 3.74, 9.41], [-6.98, 2.86, 10.75], [-7.54, 0.11, 10.75], [-6.03, 1.34, 11.14], [-8.48, 4.09, 11.14], [-5.19, 5.05, 11.96], [-9.33, 2.29, 11.96], [-6.91, 1.22, 13.06], [-7.6, 3.98, 13.06], [-6.07, 4.94, 13.88], [-8.44, 2.19, 13.88], [-5.11, 3.41, 14.26], [-9.4, 0.66, 14.26], [-7.72, 2.55, 15.61], [-6.8, 5.3, 15.61], [-9.4, 4.44, 16.95], [-5.11, 1.68, 16.95], [-8.44, 2.91, 17.34], [-6.07, 0.15, 17.34], [-7.6, 1.12, 18.16], [-6.91, 3.88, 18.16], [-9.36, 2.81, 19.29], [-5.21, 0.02, 19.26], [-8.46, 1.0, 19.99], [-5.99, 3.78, 20.23], [-7.53, 5.01, 20.49], [-7.01, 2.25, 20.48], [-5.49, 4.02, 22.01], [-9.24, 1.37, 21.73], [-7.16, 0.37, 24.0], [-7.52, 3.08, 23.55], [-6.01, 4.24, 23.99], [-8.63, 1.56, 23.45], [-5.07, 2.44, 24.34], [-9.63, 0.13, 24.36], [-8.67, 3.35, 46.79], [-8.67, 1.32, 46.98], [-0.61, 0.81, 46.19], [-0.61, 4.42, 45.94], [-0.61, 1.69, 44.43], [-0.61, 3.58, 44.2], [-8.67, 4.15, 43.38], [-8.67, 0.84, 43.33], [-8.67, 3.59, 41.3], [-8.67, 1.38, 41.23], [-0.61, 0.84, 40.35], [-0.61, 4.45, 40.19], [-0.61, 1.69, 38.67], [-0.61, 3.59, 38.51], [-8.67, 4.14, 37.63], [-8.67, 0.83, 37.56], [-8.67, 3.59, 35.54], [-8.67, 1.38, 35.47], [-0.61, 0.84, 34.59], [-0.61, 4.45, 34.43], [-0.61, 1.69, 32.91], [-0.61, 3.59, 32.75], [-8.67, 4.14, 31.87], [-8.67, 0.83, 31.8], [-8.68, 3.59, 29.78], [-8.67, 1.38, 29.72], [-0.64, 0.82, 28.9], [-0.66, 4.44, 28.72], [-0.64, 1.66, 27.21], [-0.58, 3.54, 27.02], [-8.65, 4.04, 26.37], [-8.67, 0.56, 26.4], [-2.22, 3.35, 46.79], [-2.22, 1.32, 46.98], [-3.83, 0.81, 46.19], [-3.84, 4.42, 45.94], [-3.83, 1.69, 44.43], [-3.83, 3.58, 44.2], [-2.22, 4.15, 43.38], [-2.22, 0.84, 43.33], [-2.22, 3.59, 41.3], [-2.22, 1.38, 41.23], [-3.83, 0.84, 40.35], [-3.83, 4.45, 40.19], [-3.83, 1.69, 38.67], [-3.83, 3.59, 38.51], [-2.22, 4.14, 37.63], [-2.22, 0.83, 37.56], [-2.22, 3.59, 35.54], [-2.22, 1.38, 35.47], [-3.83, 0.84, 34.59], [-3.83, 4.45, 34.43], [-3.83, 1.69, 32.91], [-3.83, 3.59, 32.75], [-2.22, 4.14, 31.87], [-2.22, 0.83, 31.8], [-2.26, 3.59, 29.77], [-2.25, 1.4, 29.72], [-3.82, 0.86, 28.78], [-3.82, 4.47, 28.54], [-3.8, 1.75, 27.06], [-3.83, 3.66, 26.81], [-2.12, 4.16, 25.91], [-2.16, 0.83, 26.05], [-5.45, 3.35, 46.79], [-5.45, 1.32, 46.98], [-7.06, 0.81, 46.19], [-7.06, 4.42, 45.94], [-7.06, 1.69, 44.43], [-7.06, 3.58, 44.2], [-5.45, 4.15, 43.38], [-5.45, 0.84, 43.33], [-5.45, 3.59, 41.3], [-5.45, 1.38, 41.23], [-7.06, 0.84, 40.35], [-7.06, 4.45, 40.19], [-7.06, 1.69, 38.67], [-7.06, 3.59, 38.51], [-5.45, 4.14, 37.63], [-5.45, 0.83, 37.56], [-5.45, 3.59, 35.54], [-5.45, 1.38, 35.47], [-7.06, 0.84, 34.59], [-7.06, 4.45, 34.43], [-7.06, 1.69, 32.91], [-7.06, 3.59, 32.75], [-5.45, 4.14, 31.87], [-5.45, 0.83, 31.8], [-5.38, 3.6, 29.78], [-5.4, 1.4, 29.71], [-7.01, 0.83, 28.89], [-7.01, 4.45, 28.77], [-7.03, 1.67, 27.19], [-7.07, 3.57, 27.08], [-5.58, 4.24, 26.05], [-5.47, 0.94, 26.0]], "largest_force_eV_per_A": 0.055}, "run_times": ["structure search with the learned potential PET-MAD and D3 (180 atoms): 358 s on 16 vCPUs (AMD EPYC).", "r²SCAN+rVV10 potentials and edges of a bulk crystal in our DFT code, 2 runs (8 to 14 atoms): 5 to 9 s each on 16 vCPUs (AMD EPYC, Intel Xeon).", "HSE06 band edges of a bulk crystal in our DFT code, 2 runs (8 to 14 atoms): 9 to 10 s each on 16 vCPUs (AMD EPYC).", "r²SCAN+rVV10 relaxation of a slab in our DFT code, 3 runs (84 to 180 atoms): 70 to 732 s each on 16 vCPUs (AMD EPYC, Intel Xeon).", "r²SCAN+rVV10 single point of a slab in our DFT code, 3 runs (84 to 180 atoms): 24 to 120 s each on 16 vCPUs (AMD EPYC, Intel Xeon)."]}